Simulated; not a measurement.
{"series": "Thermal ALD from RuF5 and SiH4", "what_changes": "the film or its face", "about": "These values are gathered from the members' own records, and the series may have further members that aren't given here. A pair of members is compared in the methods that have both. The methods disagree on it if two put it in opposite orders, each by more than any stated margin, and it's otherwise too close to tell if one is within that margin. Signs are counted likewise. A percentage is null where the mean size is within the margin. Agreement between methods doesn't show that they're right.", "quantities": [{"quantity": "the width of the film's window of self-limited growth up to 400 °C, in K (25 for each temperature in it)", "methods_and_checks": ["Our own mean-field simulations of thermal ALD on one face of the film, every 25 °C from 50 to 650 °C, with rate constants from plane-wave DFT: rev-vdW-DF2's structures and vibrations, and each functional's single points. Doses are 10 Pa of the precursor for 2 s and 100 Pa of each co-reactant for 10 s. optB88-vdW is close kin to rev-vdW-DF2, and RPBE has no dispersion, which can give a molecule a false barrier to landing. The model has only the film's own surface and buries free carbon only where a quantity says so, so it can miss the decomposition that ends a real window. It assumes that by-products never return, so that an uphill cycle can run, that a dose of Si or B limits itself, and that just one layer of a compound film can react in a cycle, and mixes freely. It also assumes that H and a co-reactant's own species don't crowd the precursor's, though in DFT's layers they do. Many windows rest on that, so a note gives rev-vdW-DF2's value with shared crowding where it differs. Each cycle has its own list of steps, whose choice can change a carbon-bearing precursor's growth hundreds of times, and decide whether there is any. A full layer can jam, since a step's products need their whole size in it, which can give a false lack of growth. Growth can be very sensitive to those sizes: making one residue 7% smaller cut one cycle's a hundredfold, and giving fragments that differ only in H their own sizes, in place of one, moved some onsets by over 200 K, in several functionals alike. Growth counts as the film's where it's near its composition, the precursor doesn't go on depositing with its residues, and no one foreign solid stays favoured, with over one atom a nm² of its foreign elements on the face, through all the doses (in unlimited growth, the precursor's) of the last cycle, or of most of the last ones where they swing. One usually is after some dose, so a real film may be impure. Growth doesn't count as self-limited where a longer dose of the precursor, or of a co-reactant with Al or Zn, was found to raise the deposit steeply, to several layers. All four functionals put every checked deposition from a halide, a carbonyl or RuO4 too far uphill, by about half of its enthalpy's mean size, so a lack of growth, or etching, may be false even where they agree. This model missed our pass mark against published processes (70% of each outcome right, and temperatures within 50 K, better than guessing their median and 75% in order). So did an earlier version, whose cases guided its changes. It ran at its own doses, on flat faces, and is fitted to no case, but wasn't built blind to any. Growth counted, self-limited or not, at any temperature that the paper tried, unless one foreign solid stayed favoured. The figures are rev-vdW-DF2's. Its new cases are too few for a pass. Of 6 processes that grew the metal, it grew it in 3, but all of those are just old cases with one more dose. In 6 that grew an oxide or a nitride, it grew no metal, but nothing else either. For 7 precursors, its temperatures of decomposition were a mean 219 K from the published ones (42% of the absolute temperature; +162 K with its sign), or 120 K (23%; +40 K) if their carbon can become graphite, against 85 K for guessing their median. Many of the published ones are only upper bounds, and one is disputed. On the old cases, which are no test of the changes, it grew the metal in 19 of the 24 that did (RPBE in 4, and rev-vdW-DF2 in 2 if every adsorbate crowds every other), and wrongly in 3 of the 11 that didn't. It was off by 78 K (16%; +58 K) in 18 lowest reported temperatures of growth, against 47 K for guessing, and by 267 K (50%; +255 K) in 8 of decomposition, or 126 K (24%; +37 K) with graphite, against 86 K. Temperatures outside 50 to 650 °C count as those ends, and without graphite 9 of the 15 precursors didn't decompose below 650 °C. Most of the processes that grew the metal burn the ligands of Ru, Rh or Ir, and none confirms the model's growth from a chloride, or of a silicide or an aluminide. The model also missed our pass mark on published processes for Co, Cu, Ni, Pt, W and four nitrides, with no silicide or aluminide among them. They were listed beforehand, but the model was then changed after runs on closely related cycles, and a few weren't calculated. In rev-vdW-DF2 it grew the metal in 13 of 15 that did (7 if every adsorbate crowds every other, and 4 in RPBE), though two of those were only a Cu precursor's own decomposition. The count stayed at 13 until more of nitrogen's steps were added, which made it 14, but that came after these results had been seen, so the gain is no test. It grew the metal in just 2 of 12 more that had been set aside as poorer tests. It grew a conducting nitride in 2 of 10 that did, and only from 450 °C. Of 28 that gave an oxide, another nitride or nothing, it wrongly grew the conductor in 11 (4 with that crowding), and nothing in 14. With O₂ or O₃ as the only co-reactant, all 12 processes of Co, Cu, Ni and W really gave oxides, but it gave the metal in 7. It was off by a mean 122 K (23% of the absolute temperature; +89 K with its sign) in 11 lowest reported temperatures of growth, most of all on the nitrides, against 79 K for guessing their median. In 11 temperatures of decomposition, many only bounds and none on Cu or Ni, it was off by 264 K (51%; +264 K), or 135 K (26%; +84 K) with graphite, against 66 K. Those figures count as 650 °C the 2 that didn't grow below that, and the 7 that didn't decompose (1 with graphite)."], "members": [{"member": "CsCl-type RuSi(110)", "note": "RuF4 (which is assumed to be as volatile as RhF4) leaves as fast as its vapour pressure in the model allows at 100 °C in rev-vdW-DF2; 175 °C in r²SCAN+rVV10; 150 to 200 °C in optB88-vdW. That rate is an upper bound, and the pressure can be several powers of ten off, so any etching, onset or end of growth there is unsure. In rev-vdW-DF2 at 50 to 400 °C a dose converts or removes nearly all of the main solid in the one layer within reach, so with a deeper reach it might go on. Near or below the simulated amounts of F*, DFT's layers rebuild the face or react, so their saturation is unsure, and a real face may go on reacting.", "rev-vdW-DF2": 0.0, "r²SCAN+rVV10": 0.0, "optB88-vdW": 0.0, "RPBE": 0.0}, {"member": "Ru(0001)", "note": "With shared crowding, 25 K. The model keeps such atoms on top, for another dose to remove, so a real film may be less pure, or that solid. RuF4 (which is assumed to be as volatile as RhF4) leaves as fast as its vapour pressure in the model allows at 100 to 150 °C in rev-vdW-DF2; 175 to 225 °C in r²SCAN+rVV10; 150 to 200 °C in optB88-vdW. That rate is an upper bound, and the pressure can be several powers of ten off, so any etching, onset or end of growth there is unsure."}]}]}